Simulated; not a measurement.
{"series": "Local modes of v_Si–H_i(0) across hosts", "what_changes": "the host", "about": "These values are gathered from the members' own records, and the series may have further members that aren't given here. A pair of members is compared in the methods that have both. The methods disagree on it if two put it in opposite orders, each by more than any stated margin, and it's otherwise too close to tell if one is within that margin. Signs are counted likewise. A percentage is null where the mean size is within the margin. Agreement between methods doesn't show that they're right.", "quantities": [{"quantity": "the harmonic wavenumber of the highest local vibrational mode of the defect's light atoms and their neighbours, in cm⁻¹", "methods_and_checks": ["Plane-wave PAW DFT in VASP, by finite displacements, in cells of 64 to 224 sites. Each method relaxes the defect itself, on one fixed lattice. A mode counts as local only outside the host's phonon bands, so a defect with none may still vibrate faster than one whose mode lies in a gap between them. Another method's value is for the mode that is highest in r²SCAN, though it may not be that method's own highest. It's r²SCAN's value times their ratio, which may be from a smaller cell or fewer k-points. A small v is a vacancy. For modes of H, r²SCAN passed a check against 43 measured lines, mostly stretches, in Si, Ge, III–V and II–VI compounds and oxides. Taking the anharmonic fundamental where one is given, it was 3.3% off on average and 12% at worst, and its changes between defects in one host were 15% off, with the right sign in all 61 that were over 3%. Ten of those stretches have only a harmonic value, which was 5% too high on average. With the same anharmonic shifts, HSE06 was about 4% off (mostly too high), PBEsol 6% (mostly too low) and RPBE 3%."], "members": [{"member": "SiGe, ordered as zinc blende (the real alloy is random)", "note": "In r²SCAN it lies 393% above the host's phonon bands. The light atom with the largest share is H (99%), which is nearest to Ge at 1.53 Å. A small gap between its levels may soften it.", "r²SCAN": 2051.0, "HSE06": 2060.0, "PBEsol": 1899.0, "RPBE": 1961.0}, {"member": "silicon", "note": "In r²SCAN it lies 316% above the host's phonon bands. The light atom with the largest share is H (97%), which is nearest to Si at 1.48 Å.", "r²SCAN": 2160.0, "HSE06": 2167.0, "PBEsol": 2008.0, "RPBE": 2091.0}], "agreement": {"margin": 10.0, "all methods": {"on_each_member's_sign": {"agree": 2, "disagree": 0}, "on_each_pair's_order": {"agree": 1, "disagree": 0}}, "HSE06 against r²SCAN": {"on_each_member's_sign": {"agree": 2, "disagree": 0}, "on_each_pair's_order": {"agree": 1, "disagree": 0}, "mean_difference": 8.0, "mean_absolute_difference_as_percent_of_the_mean_size": 0.4, "mean_absolute_difference_in_changes_between_members_as_percent_of_their_mean_size": 1.8}, "PBEsol against r²SCAN": {"on_each_member's_sign": {"agree": 2, "disagree": 0}, "on_each_pair's_order": {"agree": 1, "disagree": 0}, "mean_difference": -152.0, "mean_absolute_difference_as_percent_of_the_mean_size": 7.2, "mean_absolute_difference_in_changes_between_members_as_percent_of_their_mean_size": 0.0}, "RPBE against r²SCAN": {"on_each_member's_sign": {"agree": 2, "disagree": 0}, "on_each_pair's_order": {"agree": 1, "disagree": 0}, "mean_difference": -79.5, "mean_absolute_difference_as_percent_of_the_mean_size": 3.8, "mean_absolute_difference_in_changes_between_members_as_percent_of_their_mean_size": 19.3}}}]}